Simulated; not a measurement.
{"series": "Local modes of N on a site of Se paired with another defect, in bulk 2H-WSe₂", "what_changes": "the partner, with the pair's charge", "about": "These values are gathered from the members' own records, and the series may have further members that aren't given here. A pair of members is compared in the methods that have both. The methods disagree on it if two put it in opposite orders, each by more than any stated margin, and it's otherwise too close to tell if one is within that margin. Signs are counted likewise. A percentage is null where the mean size is within the margin. Agreement between methods doesn't show that they're right.", "quantities": [{"quantity": "the harmonic wavenumber of the highest local vibrational mode of the defect's light atoms and their neighbours, in cm⁻¹", "methods_and_checks": ["Plane-wave PAW DFT in VASP, by finite displacements, in cells of 64 to 224 sites. Each method relaxes the defect itself, on one fixed lattice. A mode counts as local only outside the host's phonon bands, so a defect with none may still vibrate faster than one whose mode lies in a gap between them. Another method's value is for the mode that is highest in r²SCAN, though it may not be that method's own highest. It's r²SCAN's value times their ratio, which may be from a smaller cell or fewer k-points. A small v is a vacancy. For modes of heavier atoms, r²SCAN passed a check against 45 measured lines in semiconductors, with none in an oxide. It found no mode for one. Its harmonic values of the rest were 2.0% off on average and 9% at worst, and its changes between defects in one host were 8% off, with the right sign in 269 of the 270 that were over 3%. HSE06 was about 2% off, and PBEsol and RPBE 3 to 4% too low."], "members": [{"member": "N_Se–v_Se(+1)", "note": "In r²SCAN it lies 130% above the host's phonon bands. The light atom with the largest share is N (96%), which is nearest to W at 1.94 Å and W at 1.94 Å.", "r²SCAN": 722.0, "HSE06": 731.0, "PBEsol": 707.0, "RPBE": 697.0}, {"member": "N_Se–v_Se(-1)", "note": "In r²SCAN it lies 93% above the host's phonon bands. The light atom with the largest share is N (97%), which is nearest to W at 1.99 Å and W at 2.01 Å. Its spin is undecided.", "r²SCAN": 604.0, "HSE06": 613.0, "PBEsol": 598.0, "RPBE": 584.0}, {"member": "N_Se–v_Se(0)", "note": "In r²SCAN it lies 125% above the host's phonon bands. The light atom with the largest share is N (96%), which is nearest to W at 1.94 Å and W at 1.95 Å.", "r²SCAN": 704.0, "HSE06": 707.0, "PBEsol": 690.0, "RPBE": 679.0}, {"member": "N_Se–N_Se(0)", "note": "In r²SCAN it lies 94% above the host's phonon bands. The light atom with the largest share is N (70%), which is nearest to W at 2.00 Å and W at 2.01 Å.", "r²SCAN": 606.0, "HSE06": 617.0, "PBEsol": 603.0, "RPBE": 591.0}, {"member": "N_Se–O_Se(-1)", "note": "In r²SCAN it lies 127% above the host's phonon bands. The light atom with the largest share is N (60%), which is nearest to W at 2.02 Å and W at 2.02 Å.", "r²SCAN": 712.0, "HSE06": 726.0, "PBEsol": 699.0, "RPBE": 677.0}, {"member": "N_Se–P_Se(0)", "note": "In r²SCAN it lies 95% above the host's phonon bands. The light atom with the largest share is N (97%), which is nearest to W at 1.98 Å and W at 1.99 Å.", "r²SCAN": 609.0, "HSE06": 619.0, "PBEsol": 608.0, "RPBE": 592.0}, {"member": "Cl_Se–N_Se(0)", "note": "In r²SCAN it lies 96% above the host's phonon bands. The light atom with the largest share is N (96%), which is nearest to W at 1.99 Å and W at 1.99 Å.", "r²SCAN": 613.0, "HSE06": 616.0, "PBEsol": 607.0, "RPBE": 595.0}, {"member": "N_Se–Nb_W(-1)", "note": "In r²SCAN it lies 90% above the host's phonon bands. The light atom with the largest share is N (95%), which is nearest to W at 1.99 Å and W at 1.99 Å.", "r²SCAN": 596.0, "HSE06": 602.0, "PBEsol": 586.0, "RPBE": 575.0}, {"member": "N_Se–Nb_W(0)", "note": "In r²SCAN it lies 95% above the host's phonon bands. The light atom with the largest share is N (95%), which is nearest to W at 1.98 Å and W at 1.99 Å.", "r²SCAN": 610.0, "HSE06": 620.0, "PBEsol": 603.0, "RPBE": 593.0}, {"member": "N_Se–Ta_W(-1)", "note": "In r²SCAN it lies 91% above the host's phonon bands. The light atom with the largest share is N (97%), which is nearest to W at 2.00 Å and W at 2.01 Å.", "r²SCAN": 599.0, "HSE06": 603.0, "PBEsol": 593.0, "RPBE": 582.0}, {"member": "N_Se–Ta_W(0)", "note": "In r²SCAN it lies 97% above the host's phonon bands. The light atom with the largest share is N (96%), which is nearest to W at 1.99 Å and W at 1.99 Å.", "r²SCAN": 616.0, "HSE06": 624.0, "PBEsol": 609.0, "RPBE": 596.0}, {"member": "N_Se–Re_W(0)", "note": "In r²SCAN it lies 83% above the host's phonon bands. The light atom with the largest share is N (96%), which is nearest to W at 2.01 Å and W at 2.01 Å.", "r²SCAN": 574.0, "HSE06": 581.0, "PBEsol": 567.0, "RPBE": 557.0}], "agreement": {"margin": 10.0, "all methods": {"on_each_member's_sign": {"agree": 12, "disagree": 0}, "on_each_pair's_order": {"agree": 43, "disagree": 0, "too_close_to_tell": 23}}, "HSE06 against r²SCAN": {"on_each_member's_sign": {"agree": 12, "disagree": 0}, "on_each_pair's_order": {"agree": 44, "disagree": 0, "too_close_to_tell": 22}, "mean_difference": 7.83, "mean_absolute_difference_as_percent_of_the_mean_size": 1.2, "mean_absolute_difference_in_changes_between_members_as_percent_of_their_mean_size": 7.5}, "PBEsol against r²SCAN": {"on_each_member's_sign": {"agree": 12, "disagree": 0}, "on_each_pair's_order": {"agree": 43, "disagree": 0, "too_close_to_tell": 23}, "mean_difference": -7.92, "mean_absolute_difference_as_percent_of_the_mean_size": 1.3, "mean_absolute_difference_in_changes_between_members_as_percent_of_their_mean_size": 9.3}, "RPBE against r²SCAN": {"on_each_member's_sign": {"agree": 12, "disagree": 0}, "on_each_pair's_order": {"agree": 44, "disagree": 0, "too_close_to_tell": 22}, "mean_difference": -20.6, "mean_absolute_difference_as_percent_of_the_mean_size": 3.3, "mean_absolute_difference_in_changes_between_members_as_percent_of_their_mean_size": 10.9}}}]}